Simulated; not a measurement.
{"material": "R-3m Pt₂Te₃(0001) on Pnma BaCl₂(001)", "family": "metals on semiconductors and insulators", "design": {"substrate": "BaCl2", "film": "Pt2Te3", "fit": 1}, "method": "One abrupt interface between two stoichiometric slabs in vacuum, at 0 K, with the film strained to the substrate. Each crystal was relaxed beforehand in r²SCAN+rVV10 in VASP. The learned potential PET-MAD ranked its faces and endings, and with D3 chose the arrangement, and but for a ferromagnet set the film's thinning and inner displacements and each slab's far face, which DFT holds as they are. r²SCAN+rVV10 in our DFT code (PAW, 480 eV, dipole correction) relaxed up to 6 Å on each side of the interface, and the same atoms of each slab alone, for up to three pairs of endings. The values are those of the pair with the highest work of separation less what its two cuts cost in the potential. Band edges are those of the unstrained bulk crystals in HSE06, plus any spin–orbit shift from r²SCAN in VASP, lined up by the atoms' potentials in each slab's middle, and followed to the interface along any field there.", "check_against_measurements": {"summary": "The barriers were compared with published measurements on 249 pairs, whatever face was measured and with a pair's two barriers related by its measured gap, and were 0.45 eV off for electrons and 0.53 for holes (root mean square), with the largest misses on wide gaps. Their differences between two substrates under one metal beat predicting none, though for electrons only narrowly without the gaps of over 5 eV, but those between two metals on one substrate didn't: they were 0.44 eV off against 0.38, though 70% of those measured at 0.2 eV or more had the right sign. The works were compared with those of 62 pairs, mostly from liquid drops on ceramics or glass and then raised by 28% (the median by which the solid metals' calculated surface energies exceed their liquids' measured surface tensions), and were 0.76 J/m² too high on average, most of all on nitrides, SiC and diamond, and their differences were worse than predicting none (1.04 against 0.54 J/m²). The dipole is unchecked. Where two metals' barriers were calculated to differ by 0.65 eV or more, the measured difference was typically a third of that, so a ranking of metals is the calculation's, and may not hold in real contacts. The 25 electron barriers that were calculated at 0.6 eV or less, with 1.5 eV or more for holes, were 0.5 eV too low on average. About a fifth of the library was added after this comparison: most of its magnets, ordered alloys and semimetals, every crystal of over 24 atoms, and those with Pr, Nd or a noble gas. Eleven electron barriers with those metals, seven of them Cr's, were then 0.77 eV off, or 0.43 without Cr on BN, which was 2.2 eV too low. Three more were stopped unfinished.", "properties": {"electron barrier": {"bar": "missed, with an error in a change of substrate of 0.63 eV, against a bar of 0.40 and 1.31 for predicting no change", "least_change_taken_as_resolved": "0.65 eV"}, "hole barrier": {"bar": "missed, with an error in a change of substrate of 0.80 eV, against a bar of 0.40 and 1.71 for predicting no change", "least_change_taken_as_resolved": "0.8 eV"}}, "failed": {"a barrier's change between two metals on one substrate": "an error of 0.44 eV, against a bar of 0.40 and 0.38 for predicting no change", "work of separation": "an error in a change of 1.04 J/m², against a bar of 0.45 and 0.54 for predicting no change"}}, "known_limit": "Against measurements of liquid metals on crystals with a gap, this method's works of separation did worse than predicting no change. They are those of ideal, clean faces, and can be many times the measured ones, above all on diamond, SiC and nitrides.", "warnings": ["Nothing tests whether the two crystals would react, or whether this interface could be grown. Other faces, endings or oxygen contents can give very different values."], "substrate": {"formula": "BaCl2", "space_group": "Pnma", "lattice_lengths_A": [7.823, 4.708, 9.422], "face": "(001)", "cells_in_the_ending": 1, "outer_planes_before_relaxing": "Cl, Ba at 0.5 Å, Cl at 1.0 Å, Cl at 2.3 Å", "hse06_gap_eV": 6.25, "spin_orbit_coupling_included": true, "bare_ionisation_energy_eV": 7.24, "bare_electron_affinity_eV": 0.99}, "film": {"formula": "Pt2Te3", "space_group": "R-3m", "lattice_lengths_A": [4.014, 4.014, 51.778], "face": "(0001)", "cells_in_the_ending": 1, "outer_planes_before_relaxing": "Te, Pt at 1.4 Å, Te at 2.7 Å", "bare_work_function_eV": 4.62}, "fit": "8 cells of Pt₂Te₃(0001) on 3 of BaCl₂(001), with [1-210] along [100], in 110.5 Å² and 152 atoms; the film is strained by +1.6% and −2.5% in the plane and +1.1% along its normal", "values": {"electron_barrier_eV": 3.53, "hole_barrier_eV": 2.72, "work_of_separation_J_per_m2": 0.26, "shortest_distance_across_A": 3.33, "interface_dipole_eV": 0.1}, "standard_errors": {}, "definitions": {"electron_barrier_eV": "The substrate's conduction edge less the Fermi level.", "hole_barrier_eV": "The Fermi level less the substrate's valence edge.", "work_of_separation_J_per_m2": "The energy to part the interface into two relaxed slabs, with the film still strained.", "shortest_distance_across_A": "The shortest distance between an atom of the substrate and one of the film.", "interface_dipole_eV": "How far joining raises the film's levels against the substrate's, from where a common vacuum level puts them."}, "search": ["the learned potential PET-MAD, with D3's dispersion, relaxed 32 placings, and has a work of separation of 0.28 J/m² for this one", "BaCl₂ ends, before relaxing and in one cell of its face, in Cl, Ba at 0.5 Å, Cl at 1.0 Å, Cl at 2.3 Å", "Pt₂Te₃ ends, before relaxing and in one cell of its face, in Te, Pt at 1.4 Å, Te at 2.7 Å"], "other_endings": [], "bonding": "shortest distance across 3.33 Å (Te–Cl, the film's atom first); contacts within 1.17 times their covalent radii and 0.7 Å of both atoms' shortest: Te–Ba 3.6 per nm² at 3.69–4.11 Å", "structure": {"cell_A": [[0.0, 7.823, 0.0], [-14.123, 0.0, 0.0], [0.0, 0.0, 50.4]], "symbols": "Cl Ba Cl Cl Ba Cl Cl Ba Cl Cl Ba Cl Cl Ba Cl Cl Ba Cl Cl Ba Cl Cl Ba Cl Cl Ba Cl Cl Ba Cl Cl Ba Cl Cl Ba Cl Cl Ba Cl Cl Ba Cl Cl Ba Cl Cl Ba Cl Cl Ba Cl Cl Ba Cl Cl Ba Cl Cl Ba Cl Cl Ba Cl Cl Ba Cl Cl Ba Cl Cl Ba Cl Te Pt Te Te Pt Pt Te Te Pt Te Te Pt Te Te Pt Pt Te Te Pt Te Te Pt Te Te Pt Pt Te Te Pt Te Te Pt Te Te Pt Pt Te Te Pt Te Te Pt Te Te Pt Pt Te Te Pt Te Te Pt Te Te Pt Pt Te Te Pt Te Te Pt Te Te Pt Pt Te Te Pt Te Te Pt Te Te Pt Pt Te Te Pt Te", "substrate_atoms": 72, "positions_from_the_learned_potential_A": [[-5.89, 7.71, 7.67], [-8.24, 5.92, 8.35], [-8.25, 2.83, 8.41], [-5.89, 4.97, 9.98], [-5.9, 1.92, 10.26], [-8.24, 7.59, 10.93], [-8.24, 3.67, 12.36], [-5.88, 5.86, 12.87], [-5.88, 1.12, 13.34], [-8.24, 6.7, 14.65], [-8.24, 1.96, 15.11], [-5.88, 4.14, 15.61], [-5.88, 0.23, 17.09], [-8.24, 5.88, 17.58], [-8.24, 2.79, 18.05], [-5.88, 5.04, 19.36], [-5.88, 1.95, 19.82], [-8.24, 7.6, 20.35], [-8.24, 3.64, 21.65], [-5.86, 5.82, 22.37], [-5.77, 1.03, 22.72], [-8.24, 6.7, 24.19], [-8.23, 1.91, 24.19], [-6.0, 3.86, 24.79], [-1.18, 7.71, 7.67], [-3.54, 5.92, 8.35], [-3.54, 2.83, 8.41], [-1.18, 4.97, 9.98], [-1.19, 1.92, 10.26], [-3.54, 7.59, 10.93], [-3.53, 3.67, 12.36], [-1.18, 5.86, 12.87], [-1.18, 1.12, 13.34], [-3.53, 6.7, 14.65], [-3.53, 1.96, 15.11], [-1.18, 4.14, 15.61], [-1.18, 0.23, 17.09], [-3.53, 5.88, 17.58], [-3.53, 2.79, 18.05], [-1.18, 5.04, 19.36], [-1.18, 1.95, 19.82], [-3.51, 7.58, 20.32], [-3.52, 3.65, 21.81], [-1.19, 5.86, 22.41], [-1.18, 1.09, 22.78], [-3.52, 6.7, 24.33], [-3.54, 2.0, 24.52], [-1.19, 3.92, 24.9], [-10.6, 7.71, 7.67], [-12.95, 5.92, 8.35], [-12.95, 2.83, 8.41], [-10.6, 4.97, 9.98], [-10.61, 1.92, 10.26], [-12.95, 7.59, 10.93], [-12.94, 3.67, 12.36], [-10.59, 5.86, 12.87], [-10.59, 1.12, 13.34], [-12.95, 6.7, 14.65], [-12.95, 1.96, 15.11], [-10.59, 4.14, 15.61], [-10.59, 0.23, 17.09], [-12.95, 5.88, 17.58], [-12.95, 2.79, 18.05], [-10.59, 5.04, 19.36], [-10.59, 1.95, 19.82], [-12.96, 7.58, 20.32], [-12.96, 3.66, 21.8], [-10.63, 5.83, 22.37], [-10.69, 1.03, 22.72], [-12.97, 6.71, 24.34], [-12.95, 2.01, 24.48], [-10.46, 3.86, 24.78], [-7.79, 1.91, 42.73], [-9.0, 3.86, 41.32], [-10.21, 1.91, 39.93], [-7.9, 1.92, 37.22], [-9.11, 3.87, 36.0], [-6.78, 3.87, 34.52], [-8.0, 1.92, 33.31], [-9.22, 3.89, 30.58], [-10.45, 1.92, 29.22], [-8.13, 1.91, 27.81], [-4.26, 7.77, 42.73], [-5.47, 1.91, 41.32], [-6.68, 7.77, 39.93], [-4.37, 7.78, 37.22], [-5.58, 1.92, 36.0], [-3.25, 1.92, 34.52], [-4.47, 7.78, 33.31], [-5.7, 1.9, 30.59], [-6.92, 7.77, 29.18], [-4.59, 7.78, 27.79], [-7.79, 5.82, 42.73], [-9.0, 7.77, 41.32], [-10.21, 5.82, 39.93], [-7.9, 5.83, 37.22], [-9.11, 7.78, 36.0], [-6.78, 7.78, 34.52], [-8.0, 5.83, 33.31], [-9.23, 7.76, 30.58], [-10.44, 5.82, 29.18], [-8.12, 5.8, 27.77], [-4.26, 3.86, 42.73], [-5.47, 5.82, 41.32], [-6.68, 3.86, 39.93], [-4.37, 3.87, 37.22], [-5.58, 5.83, 36.0], [-3.25, 5.83, 34.52], [-4.47, 3.87, 33.31], [-5.71, 5.82, 30.58], [-6.9, 3.87, 29.19], [-4.55, 3.86, 27.83], [-0.73, 1.91, 42.73], [-1.94, 3.86, 41.32], [-3.15, 1.91, 39.93], [-0.84, 1.92, 37.22], [-2.05, 3.87, 36.0], [-13.84, 3.87, 34.52], [-0.94, 1.92, 33.31], [-2.2, 3.87, 30.62], [-3.38, 1.9, 29.23], [-1.03, 1.88, 27.83], [-11.32, 7.77, 42.73], [-12.54, 1.91, 41.32], [-13.74, 7.77, 39.93], [-11.43, 7.78, 37.22], [-12.64, 1.92, 36.0], [-10.31, 1.92, 34.52], [-11.53, 7.78, 33.31], [-12.75, 1.92, 30.63], [-13.96, 7.77, 29.24], [-11.65, 7.8, 27.79], [-0.73, 5.82, 42.73], [-1.94, 7.77, 41.32], [-3.15, 5.82, 39.93], [-0.84, 5.83, 37.22], [-2.05, 7.78, 36.0], [-13.84, 7.78, 34.52], [-0.94, 5.83, 33.31], [-2.16, 7.77, 30.62], [-3.36, 5.83, 29.21], [-1.04, 5.84, 27.83], [-11.32, 3.86, 42.73], [-12.54, 5.82, 41.32], [-13.74, 3.86, 39.93], [-11.43, 3.87, 37.22], [-12.64, 5.83, 36.0], [-10.31, 5.83, 34.52], [-11.53, 3.87, 33.31], [-12.75, 5.82, 30.61], [-13.99, 3.87, 29.25], [-11.72, 3.85, 27.85]], "relaxed_positions_A": [[-5.89, 7.71, 7.67], [-8.24, 5.92, 8.35], [-8.25, 2.83, 8.41], [-5.89, 4.97, 9.98], [-5.9, 1.92, 10.26], [-8.24, 7.59, 10.93], [-8.24, 3.67, 12.36], [-5.88, 5.86, 12.87], [-5.88, 1.12, 13.34], [-8.24, 6.7, 14.65], [-8.24, 1.96, 15.11], [-5.88, 4.14, 15.61], [-5.88, 0.23, 17.09], [-8.24, 5.88, 17.58], [-8.24, 2.79, 18.05], [-5.88, 5.04, 19.36], [-5.88, 1.95, 19.82], [-8.24, 7.6, 20.36], [-8.24, 3.64, 21.64], [-5.86, 5.82, 22.37], [-5.78, 1.02, 22.7], [-8.24, 6.69, 24.19], [-8.23, 1.91, 24.16], [-6.0, 3.84, 24.79], [-1.18, 7.71, 7.67], [-3.54, 5.92, 8.35], [-3.54, 2.83, 8.41], [-1.18, 4.97, 9.98], [-1.19, 1.92, 10.26], [-3.54, 7.59, 10.93], [-3.53, 3.67, 12.36], [-1.18, 5.86, 12.87], [-1.18, 1.12, 13.34], [-3.53, 6.7, 14.65], [-3.53, 1.96, 15.11], [-1.18, 4.14, 15.61], [-1.18, 0.23, 17.09], [-3.53, 5.88, 17.58], [-3.53, 2.79, 18.05], [-1.18, 5.04, 19.36], [-1.18, 1.95, 19.82], [-3.51, 7.58, 20.33], [-3.52, 3.66, 21.78], [-1.18, 5.86, 22.39], [-1.18, 1.07, 22.77], [-3.52, 6.7, 24.32], [-3.53, 2.0, 24.43], [-1.19, 3.9, 24.9], [-10.6, 7.71, 7.67], [-12.95, 5.92, 8.35], [-12.95, 2.83, 8.41], [-10.6, 4.97, 9.98], [-10.61, 1.92, 10.26], [-12.95, 7.59, 10.93], [-12.94, 3.67, 12.36], [-10.59, 5.86, 12.87], [-10.59, 1.12, 13.34], [-12.95, 6.7, 14.65], [-12.95, 1.96, 15.11], [-10.59, 4.14, 15.61], [-10.59, 0.23, 17.09], [-12.95, 5.88, 17.58], [-12.95, 2.79, 18.05], [-10.59, 5.04, 19.36], [-10.59, 1.95, 19.82], [-12.97, 7.58, 20.34], [-12.96, 3.67, 21.78], [-10.62, 5.82, 22.36], [-10.69, 1.02, 22.7], [-12.97, 6.7, 24.33], [-12.95, 2.01, 24.41], [-10.47, 3.84, 24.78], [-7.74, 1.9, 42.71], [-8.95, 3.86, 41.3], [-10.16, 1.9, 39.91], [-7.84, 1.91, 37.2], [-9.06, 3.87, 35.98], [-6.73, 3.87, 34.5], [-7.94, 1.91, 33.29], [-9.23, 3.88, 30.59], [-10.45, 1.91, 29.24], [-8.12, 1.91, 27.85], [-4.21, 7.77, 42.71], [-5.42, 1.9, 41.3], [-6.63, 7.77, 39.91], [-4.31, 7.78, 37.2], [-5.53, 1.91, 35.98], [-3.2, 1.91, 34.5], [-4.41, 7.78, 33.29], [-5.71, 1.9, 30.6], [-6.92, 7.77, 29.22], [-4.59, 7.79, 27.83], [-7.74, 5.81, 42.71], [-8.95, 7.77, 41.3], [-10.16, 5.81, 39.91], [-7.84, 5.82, 37.2], [-9.06, 7.78, 35.98], [-6.73, 7.78, 34.5], [-7.94, 5.82, 33.29], [-9.24, 7.76, 30.59], [-10.44, 5.82, 29.2], [-8.11, 5.81, 27.81], [-4.21, 3.86, 42.71], [-5.42, 5.81, 41.3], [-6.63, 3.86, 39.91], [-4.31, 3.87, 37.2], [-5.53, 5.82, 35.98], [-3.2, 5.82, 34.5], [-4.41, 3.87, 33.29], [-5.72, 5.82, 30.59], [-6.9, 3.87, 29.21], [-4.54, 3.86, 27.87], [-0.68, 1.9, 42.71], [-1.89, 3.86, 41.3], [-3.1, 1.9, 39.91], [-0.78, 1.91, 37.2], [-2.0, 3.87, 35.98], [-13.79, 3.87, 34.5], [-0.88, 1.91, 33.29], [-2.19, 3.87, 30.63], [-3.38, 1.9, 29.26], [-1.04, 1.88, 27.87], [-11.27, 7.77, 42.71], [-12.48, 1.9, 41.3], [-13.69, 7.77, 39.91], [-11.37, 7.78, 37.2], [-12.59, 1.91, 35.98], [-10.26, 1.91, 34.5], [-11.47, 7.78, 33.29], [-12.76, 1.92, 30.63], [-13.96, 7.77, 29.26], [-11.65, 7.8, 27.83], [-0.68, 5.81, 42.71], [-1.89, 7.77, 41.3], [-3.1, 5.81, 39.91], [-0.78, 5.82, 37.2], [-2.0, 7.78, 35.98], [-13.79, 7.78, 34.5], [-0.88, 5.82, 33.29], [-2.17, 7.77, 30.63], [-3.37, 5.83, 29.24], [-1.05, 5.84, 27.86], [-11.27, 3.86, 42.71], [-12.48, 5.81, 41.3], [-13.69, 3.86, 39.91], [-11.37, 3.87, 37.2], [-12.59, 5.82, 35.98], [-10.26, 5.82, 34.5], [-11.47, 3.87, 33.29], [-12.76, 5.81, 30.62], [-13.99, 3.87, 29.26], [-11.7, 3.85, 27.88]], "largest_force_eV_per_A": 0.038}, "run_times": ["structure search with the learned potential PET-MAD and D3 (152 atoms): 211 s on 16 vCPUs (AMD EPYC).", "r²SCAN+rVV10 potentials and edges of a bulk crystal in our DFT code (12 atoms): 4 s on 16 vCPUs (AMD EPYC).", "HSE06 band edges of a bulk crystal in our DFT code (12 atoms): 7 s on 16 vCPUs (AMD EPYC).", "r²SCAN+rVV10 relaxation of a slab in our DFT code, 3 runs (72 to 152 atoms): 22 to 310 s each on 16 vCPUs (AMD EPYC).", "r²SCAN+rVV10 single point of a slab in our DFT code, 3 runs (72 to 152 atoms): 32 to 262 s each on 16 vCPUs (AMD EPYC)."]}